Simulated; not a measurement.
{"formula": "K4Ba2GeP4", "space_group": "Cc", "property": "band gap", "method": {"name": "HSE06, without phonons or spin–orbit coupling, but for the values that name the coupling", "program": "dft", "known_error": "In our tests on 150 semiconductors to which it gave 1 to 4 eV, HSE06 missed the measured gap by 0.3 eV on average, and was up to about 1 eV too narrow in ionic ones."}, "structure": {"cell": {"a": 10.106, "b": 17.364, "c": 7.756, "beta": 91.81}, "sites": [["K", "4a", 0, 0.0701, 0], ["K", "4a", 0.0805, 0.2379, 0.7061], ["K", "4a", 0.0939, 0.4277, 0.5428], ["K", "4a", 0.3005, 0.3551, 0.0198], ["Ba", "4a", 0.0067, 0.2615, 0.2066], ["Ba", "4a", 0.2915, 0.0263, 0.7043], ["Ge", "4a", 0.2986, 0.166, 0.3197], ["P", "4a", 0.0992, 0.0996, 0.4045], ["P", "4a", 0.2933, 0.2958, 0.4156], ["P", "4a", 0.2983, 0.1604, 0.0087], ["P", "4a", 0.491, 0.0985, 0.4309]], "relaxed_in": "r²SCAN+rVV10", "starting_structure": "a guess, made by putting other elements into another crystal's structure, and relaxing or resizing it with learned potentials"}, "values": {"band_gap_eV": 1.25, "gap_type": "direct", "valence_top_at": "Γ", "conduction_bottom_at": "Γ", "least_direct_gap_eV": 1.25, "band_gap_with_spin_orbit_eV": 1.25}, "ground_state": {"method": "r²SCAN+rVV10", "program": "dft", "energy_above_hull_meV_per_atom": 0, "band_gap_eV": 0.74, "magnetic_order": "none"}, "notes_on_the_results": {"notes": ["Spin–orbit coupling doesn't change the gap in r²SCAN on this structure, and so is taken not to change HSE06's."]}, "run_times": {"this_property": ["HSE06 single point with band energies (22 atoms, 3×3×3 k-mesh, bands at 5 k-points): 77 s on 32 vCPUs (Intel Xeon).", "r²SCAN single point (22 atoms, 16 k-points): 25 s on 4 vCPUs (Intel Xeon).", "r²SCAN single point (22 atoms, 64 k-points): 29 s on 16 vCPUs (Intel Xeon).", "r²SCAN single point with band energies, 2 runs (22 atoms, 36 k-points): 19 s (bands at 5 k-points) and 44 s (bands at 71 k-points) on 16 vCPUs (Intel Xeon).", "r²SCAN+SOC single point with band energies (22 atoms, 24 k-points, with a search for the band edges over many further k-points): 3.4 min on 16 vCPUs (Intel Xeon).", "Together these used 2.0 vCPU-hours.", "Of these, the runs added for a study of the band edges with spin–orbit coupling (methods run: r²SCAN, r²SCAN+SOC) used 80 vCPU-minutes.", "A calculation may also rest on runs that weren't added for it."]}}